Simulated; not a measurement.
{"formula": "ZrNi4B4", "space_group": "P4_2/nmc", "property": "plasma frequency and Fermi velocity", "method": {"name": "r²SCAN", "program": "The DFT code and BoltzTraP2 26.3.1", "known_error": "In our tests on 28 metals, its plasma frequencies missed the measured ones by 13% in the median and were mostly too high, most of all in the magnets Fe and FeSn, at 1.7 and 2.6 times the measured."}, "notes": ["BoltzTraP2 interpolated the bands from 308 irreducible k-points. The sums over the Fermi surface are at 300 K, without spin–orbit coupling. The plasma frequency is Drude's, unscreened. All electrons are taken to have one mean free path λ, which isn't calculated. Correlations that make electrons heavier are left out."], "values": {"plasma_frequency_eV": 4.0, "rms_fermi_velocity_1e5_m_per_s": 3.46, "resistivity_times_mean_free_path_1e-16_ohm_m2": 11.7, "lowest_plasma_frequency_eV": 3.55, "highest_plasma_frequency_eV": 4.21, "resistivity_times_mean_free_path_along_best_axis_1e-16_ohm_m2": 10.9, "resistivity_times_mean_free_path_along_worst_axis_1e-16_ohm_m2": 13.9}, "structure": {"origin_choice": 2, "cell": {"a": 4.954, "c": 6.883}, "sites": [["Zr", "2a", 0.75, 0.25, 0.75], ["Ni", "8g", 0.25, 0.497, 0.6158], ["B", "8g", 0.25, 0.0765, 0.9103]], "relaxed_in": "r²SCAN", "starting_structure": "a guess, made by putting other elements into a known structure and scaling its cell"}, "ground_state": {"method": "r²SCAN", "program": "dft", "energy_above_hull_meV_per_atom": 91, "magnetic_order": "none"}, "notes_on_the_results": {"notes": ["The plasma frequency is 4.21 eV in the ab plane and 3.55 along c, with a root mean square of 4.00. On their own k-mesh, these sums have 0.48 states per eV and atom at the Fermi level.", "The resistivity times λ is 10.9 × 10⁻¹⁶ Ω m² in the ab plane and 13.9 along c, with a harmonic mean of 11.7."]}, "run_times": {"this_property": ["r²SCAN single point with band energies, 5 runs (18 atoms, 256 k-points): from 11 s (bands at 60 k-points) to 40 s (bands at 320 k-points) on 16 vCPUs (Intel Xeon), summing to 2.0 min.", "BoltzTraP2, band interpolation and Boltzmann transport, 3 runs (18 atoms): from 3 s (7 bands, 60 irreducible k-points) to 5 s (8 bands, 308 irreducible k-points) on 4 vCPUs (AMD EPYC), summing to 12 s.", "Together these used 33 vCPU-minutes."]}}